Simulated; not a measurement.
{"formula": "V5RhGe2", "space_group": "P-4m2", "property": "Bader charges", "method": {"name": "r²SCAN, with Bader's analysis of the density", "program": "our DFT code", "known_error": "In our tests on over 100 crystals, our DFT code's and VASP's mean charges of an element differed by 0.01 e in the median, and by about 0.3 e at most, in perchlorates, where our DFT code's match a calculation with all the electrons."}, "notes": ["Sites are numbered by element in the order of the structure's list, and are given only where an element's atoms differ by 0.05 e or more.", "A Bader charge is not an oxidation state: in a salt it's usually smaller, and in an alloy it also counts how the atoms share the space.", "Our own script averages the atoms' charges, and gives any maximum of the density on a bond between two like atoms of a non-metal or metalloid to those atoms.", "Electrons between the atoms, as in an electride, count as an atom's unless the density has a maximum there."], "structure": {"cell": {"a": 4.707, "c": 4.781}, "sites": [["V", "1a", 0, 0, 0], ["V", "4k", 0.2517, 0.5, 0.2464], ["Rh", "1d", 0, 0, 0.5], ["Ge", "2g", 0, 0.5, 0.7565]], "relaxed_in": "r²SCAN", "starting_structure": "a guess, made by putting other elements into another crystal's structure, and relaxing or resizing it with learned potentials"}, "values": {"mean_charges_e": {"V": 0.64, "Rh": -1.14, "Ge": -1.04}, "charges_of_unlike_sites_e": {"V1": 0.83, "V2": 0.6}, "mean_basin_volumes_Å3": {"V": 11.0, "Rh": 17.6, "Ge": 16.7}}, "ground_state": {"method": "r²SCAN", "program": "our DFT code", "energy_above_hull_meV_per_atom": 0, "magnetic_order": "none"}, "run_times": {"this_property": ["Our DFT code, r²SCAN single point with Bader charges (8 atoms, 864 k-points): 36 s on 4 vCPUs (AMD EPYC)."]}}